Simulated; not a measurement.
{"formula": "LaY3V4O16", "space_group": "C222", "property": "band gap", "method": {"name": "HSE06, without phonons or spin–orbit coupling, but for the values that name the coupling", "program": "dft"}, "notes": ["Whether the gap is direct is left open, since the calculated cell is nearly 2 copies of a smaller one, whose bands it folds together."], "values": {"band_gap_eV": 4.51, "gap_type": null, "least_direct_gap_eV": null, "band_gap_with_spin_orbit_eV": 4.51}, "structure": {"cell": {"a": 6.353, "b": 10.169, "c": 10.232}, "sites": [["La", "2a", 0, 0, 0], ["Y", "2c", 0.5, 0, 0.5], ["Y", "4k", 0.25, 0.25, 0.2549], ["V", "2b", 0, 0.5, 0], ["V", "2d", 0, 0, 0.5], ["V", "4k", 0.25, 0.25, 0.7403], ["O", "8l", 0.0745, 0.1621, 0.831], ["O", "8l", 0.0768, 0.3428, 0.6518], ["O", "8l", 0.1656, 0.4064, 0.0931], ["O", "8l", 0.1719, 0.0914, 0.4089]], "relaxed_in": "r²SCAN", "starting_structure": "a guess, made by putting other elements into another crystal's structure, and relaxing or resizing it with learned potentials"}, "ground_state": {"method": "r²SCAN", "program": "dft", "energy_above_hull_meV_per_atom": 9, "band_gap_eV": 3.36, "magnetic_order": "none"}, "notes_on_the_results": {"notes": ["Spin–orbit coupling doesn't change the gap in r²SCAN on this structure, and so is taken not to change HSE06's."], "on_the_method": {"known_error": "In our tests on 35 oxides of early transition metals to which it gave over 4 eV, HSE06's gap was always wider than the measured one, mostly an edge of absorption, by 1.0 eV on average."}}, "run_times": {"this_property": ["HSE06 single point with band energies (24 atoms, 18 k-points, bands at 4 k-points): 25 s on 16 vCPUs (AMD EPYC).", "r²SCAN+SOC single point with band energies (24 atoms, 32 k-points, with a search for the band edges over many further k-points): 1.8 min on 16 vCPUs (AMD EPYC).", "Together these used 35 vCPU-minutes.", "Of these, the runs added for a study of the band edges with spin–orbit coupling (methods run: r²SCAN+SOC) used 29 vCPU-minutes.", "A calculation may also rest on runs that weren't added for it."]}}